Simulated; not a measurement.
{"formula": "Y7AlS5", "space_group": "Cmcm", "property": "plasma frequency and Fermi velocity", "method": {"name": "r²SCAN", "program": "The DFT code and BoltzTraP2 26.3.1", "known_error": "In our tests on 28 metals, its plasma frequencies missed the measured ones by 13% in the median and were mostly too high, most of all in the magnets Fe and FeSn, at 1.7 and 2.6 times the measured."}, "notes": ["BoltzTraP2 interpolated the bands from 1251 irreducible k-points. The sums over the Fermi surface are at 300 K, without spin–orbit coupling. The plasma frequency is Drude's, unscreened. All electrons are taken to have one mean free path λ, which isn't calculated. Correlations that make electrons heavier are left out."], "structure": {"cell": {"a": 3.904, "b": 13.023, "c": 23.396}, "sites": [["Y", "4c", 0, 0.4795, 0.25], ["Y", "8f", 0, 0.0941, 0.6131], ["Y", "8f", 0, 0.1805, 0.1745], ["Y", "8f", 0, 0.363, 0.5358], ["Al", "4c", 0, 0.8046, 0.25], ["S", "4a", 0, 0, 0], ["S", "8f", 0, 0.2739, 0.0703], ["S", "8f", 0, 0.4542, 0.6395]], "relaxed_in": "r²SCAN", "starting_structure": "a guess, made by putting other elements into another crystal's structure, and relaxing or resizing it with learned potentials"}, "values": {"plasma_frequency_eV": 2.42, "rms_fermi_velocity_1e5_m_per_s": 3.1, "resistivity_times_mean_free_path_1e-16_ohm_m2": 28.4, "lowest_plasma_frequency_eV": 1.9, "highest_plasma_frequency_eV": 2.76, "resistivity_times_mean_free_path_along_best_axis_1e-16_ohm_m2": 21.8, "resistivity_times_mean_free_path_along_worst_axis_1e-16_ohm_m2": 40.4}, "ground_state": {"method": "r²SCAN", "program": "dft", "energy_above_hull_meV_per_atom": 1, "magnetic_order": "none"}, "notes_on_the_results": {"notes": ["The plasma frequency is 2.76 eV along a, 2.53 along b and 1.90 along c, with a root mean square of 2.42. On their own k-mesh, these sums have 0.54 states per eV and atom at the Fermi level.", "The resistivity times λ is 21.8 × 10⁻¹⁶ Ω m² along a, 28.7 along b and 40.4 along c, with a harmonic mean of 28.4."]}, "run_times": {"this_property": ["r²SCAN single point with band energies, 10 runs (26 atoms, 80 k-points): from 22 s (bands at 44 k-points) to 3.9 min (bands at 202 k-points) on 16 vCPUs, summing to 16 min.", "BoltzTraP2, band interpolation and Boltzmann transport, 5 runs (26 atoms, 12 bands): from 2 s (44 irreducible k-points) to 9 s (1,251 irreducible k-points) on 4 vCPUs (Intel Xeon), summing to 21 s.", "Together these used 4.4 vCPU-hours."]}}